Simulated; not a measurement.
{"formula": "Ta3NbMn8", "space_group": "P3m1", "property": "Bader charges", "method": {"name": "r²SCAN, with Bader's analysis of the density", "program": "our DFT code", "known_error": "In our tests on over 100 crystals, our DFT code's and VASP's mean charges of an element differed by 0.01 e in the median, and by about 0.3 e at most, in perchlorates, where our DFT code's match a calculation with all the electrons."}, "notes": ["Sites are numbered by element in the order of the structure's list, and are given only where an element's atoms differ by 0.05 e or more.", "A Bader charge is not an oxidation state: in a salt it's usually smaller, and in an alloy it also counts how the atoms share the space.", "Our own script averages the atoms' charges, and gives any maximum of the density on a bond between two like atoms of a non-metal or metalloid to those atoms.", "Electrons between the atoms, as in an electride, count as an atom's unless the density has a maximum there.", "The values leave out spin–orbit coupling.", "The remaining notes are on the crystal's structure and ground state.", "A non-collinear magnetic order, of which none was calculated, may be lower.", "r²SCAN can give a metal moments that are too large, or that the real one lacks, and can choose the wrong order."], "caution": "The crystal's structure or ground state is in some doubt; see the notes after the results.", "structure": {"cell": {"a": 4.986, "c": 8.002}, "sites": [["Ta", "1a", 0, 0, 0], ["Ta", "1a", 0, 0, 0.3627], ["Ta", "1b", "1/3", "2/3", 0.4992], ["Nb", "1b", "1/3", "2/3", 0.8628], ["Mn", "1c", "2/3", "1/3", 0.4315], ["Mn", "1c", "2/3", "1/3", 0.9316], ["Mn", "3d", 0.495, 0.505, 0.182], ["Mn", "3d", 0.8384, 0.1616, 0.6805]], "relaxed_in": "r²SCAN", "starting_structure": "a guess, made by putting other elements into another crystal's structure, and relaxing or resizing it with learned potentials"}, "values": {"mean_charges_e": {"Ta": 0.57, "Nb": 0.69, "Mn": -0.3}, "charges_of_unlike_sites_e": {"Mn1": -0.35, "Mn2": -0.36, "Mn3": -0.27, "Mn4": -0.28}, "mean_basin_volumes_Å3": {"Ta": 16.7, "Nb": 15.7, "Mn": 13.3}}, "ground_state": {"method": "r²SCAN", "program": "our DFT code", "energy_above_hull_meV_per_atom": 0, "magnetic_order": "antiferromagnetic"}, "notes_on_the_results": {"notes": ["The remaining notes are on the crystal's structure and ground state.", "In its magnetic order, a distortion strains the crystal by up to 1.2% and shifts atoms by up to 0.09 Å, which is averaged out in the structure that is given."]}, "run_times": {"this_property": ["Our DFT code, r²SCAN single point with Bader charges (24 atoms, 240 k-points, spin-polarised): 4.5 min on 16 vCPUs (AMD EPYC)."]}}